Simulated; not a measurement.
{"formula": "Rb3Gd(BO3)2", "space_group": "P-3m1", "property": "effective masses", "method": {"name": "r²SCAN without spin–orbit coupling or phonons, as the bare bands' conductivity masses, averaged over each edge's carriers at 300 K", "program": "The DFT code and BoltzTraP2 26.3.1", "known_error": "We have no test on magnets, whose masses depend strongly on the functional."}, "notes": ["A carrier's mass is the harmonic mean over directions.", "The distance to the next band is the least at one k-point, among the states within 0.1 eV of the edge.", "A density-of-states mass is that of one band with both spins which would hold as many carriers.", "Spin–orbit coupling on its heavy atoms can change the masses markedly.", "The moments are held in their order, which a real crystal may have lost at 300 K. Another order, even of nearly the same energy, can halve or double a heavy mass.", "Values are capped at 50 mₑ. A heavier mass is only rough, and the interpolation's noise can make it far too light.", "The remaining notes are on the crystal's structure and ground state.", "The gap in r²SCAN is typically 20 to 30% too narrow, by our tests.", "r²SCAN can choose the wrong magnetic order, or give one to a crystal that really has none."], "caution": "The crystal's structure or ground state is in some doubt; see the notes after the results.", "structure": {"cell": {"a": 5.654, "c": 7.098}, "sites": [["Rb", "1a", 0, 0, 0], ["Rb", "2d", "1/3", "2/3", 0.2474], ["Gd", "1b", 0, 0, 0.5], ["B", "2d", "1/3", "2/3", 0.6923], ["O", "6i", 0.1916, 0.8084, 0.6922]], "relaxed_in": "r²SCAN", "starting_structure": "a guess, made by putting other elements into another crystal's structure, and relaxing or resizing it with learned potentials"}, "values": {"electron_mass_mₑ": 0.55, "electron_masses_by_direction_mₑ": {"in the ab plane": 0.66, "along c": 0.41}, "electron_density_of_states_mass_mₑ": 0.37, "effective_density_of_conduction_states_at_300_K_per_cm3": 5.7e+18, "conduction_bottom_at": "Γ", "distance_to_the_next_conduction_band_of_its_spin_eV": 0.92, "distance_to_the_conduction_bottom_of_the_other_spin_eV": 0.06, "hole_mass_mₑ": 2.6, "hole_masses_by_direction_mₑ": {"in the ab plane": 1.7, "along c": "over 50"}, "hole_density_of_states_mass_mₑ": 4.1, "effective_density_of_valence_states_at_300_K_per_cm3": 2.1e+20, "valence_top_at": "Γ", "distance_to_the_next_valence_band_of_its_spin_eV": 0.13, "distance_to_the_valence_top_of_the_other_spin_eV": 0.0}, "ground_state": {"method": "r²SCAN", "program": "dft", "energy_above_hull_meV_per_atom": 0, "magnetic_order": "ferromagnetic", "kind_of_order_is_decided_in_this_method": false}, "notes_on_the_results": {"notes": ["Holes, whose edge lies at Γ: 1.71 mₑ in the ab plane and 400 along c, with a harmonic mean of 2.56. Their density-of-states mass, that of one band with both spins which would hold as many carriers as all their valleys do, is 4.10 mₑ. At the edge's own wavevector, the next band of its spin lies 0.14 eV lower. Among the states within 0.1 eV of the edge, that vertical distance falls to about 0.13 eV. The other spin's edge lies at about the same level.", "The remaining notes are on the crystal's structure and ground state.", "The magnetic order is undecided, since the lowest states are too close to rank with confidence."]}, "run_times": {"this_property": ["r²SCAN single point with band energies, 7 runs (12 atoms, 288 k-points, spin-polarised): from 14 s (bands at 1 k-point) to 33 s (bands at 113 k-points) on 16 vCPUs (Intel Xeon), summing to 2.7 min.", "BoltzTraP2, band interpolation and Boltzmann transport (12 atoms, 6 bands, 268 irreducible k-points): 10 s on 4 vCPUs (Intel Xeon).", "Together these used 44 vCPU-minutes."]}}